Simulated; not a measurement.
{"property": "nucleation of a metal on a surface: a small cluster, flat against heaped", "metal": "Pd", "atoms": 4, "substrate": "monolayer MoTe₂", "series": ["Pd clusters on monolayer MoTe₂, by the number of atoms", "Clusters of 4 atoms on monolayer MoTe₂, by the metal", "Clusters of 4 Pd atoms, by the substrate"], "slab": "It's one free-standing layer. Its cell has 48 atoms.", "method": "Plane-wave PAW DFT, with a dipole correction, a 2×2 k-mesh and 0.03 eV of Gaussian smearing, from which the energies are extrapolated to none. r²SCAN+rVV10 (cutoff 450 eV) chose the structures. PBEsol (420 eV) and rev-vdW-DF2 (420 eV) relaxed those again wherever they give a value, with no wider search. Each of these has its own lattice constant. HSE06+D3(BJ) (420 eV) gives single points on r²SCAN+rVV10's structures. In the DFT code each final energy had a search for lower electronic states with collinear spins, which doesn't try every magnetic order. There is no spin–orbit, zero-point or thermal term, and no vibrations were calculated. The free atom is in each method's lowest state, which needn't be the real atom's.", "search": "The learned potentials PET-MAD-S v1.6.0 and PET-OMat-S v1.0.0 (with D3) and a third one relaxed 450 random, grown and altered starts, and any that split or came within 4.3 Å of its periodic image was dropped. r²SCAN+rVV10 at 450 eV on a 1×1 k-mesh shifted off Γ began to relax 21 of their low structures, and went on with 9, of which 5 had the full settings. A potential also chose some of the relaxations' steps, but every structure here ends on DFT's own forces (at most 0.06 eV/Å, or 0.08 in the other relaxed methods).", "definitions": "A cluster is heaped if an atom sits on top of others, or stands over 1.2 Å above one and clearly further from the slab, so an upright one counts. Any other is called flat, and can be tilted, puckered or even three-dimensional. Either may be a saddle. One under which a bond of the slab has parted counts apart, as reacted. Reactions, alloying and defects weren't searched for. But for their difference, the energies are of the lower of flat and heaped, and a positive binding is a gain.", "known_errors": "This method missed our own marks against measurements. In r²SCAN+rVV10, dimers' binding on metals had a median error of 47% (0.09 eV; always guessing the measured median gives 34%), too strong in 6 of 14, with the right sign in 10 of 11 changes over 0.1 eV. Lone atoms' binding, nearly all on metals, had a median error of 26% (0.53 eV; always guessing the measured median gives 15%), too strong in 21 of 26, with the right sign in 48 of 62 changes over 0.1 eV. Whether the flat cluster of six is the lower gave the observed wetting in 50 of 59 pairs, and wrongly said 'wets' in 9 and 'does not wet' in 0, while guessing that metals alone are wetted gets 50. No nitride, silica or passivated face was among these. A search of twice the effort from another seed, on 25 random pairs of this sort, ended over 0.1 eV lower for 8 of 129 structures and as much higher for 1 (by at most 1.2 eV, or 11% of that one's binding against free atoms). It found 6 forms that the first hadn't, and missed 3. With a denser mesh (and a metal one layer thicker) or a wider sheet, the binding per atom of 12 clusters of four against free atoms moved by at most 0.09 eV (2%). Heaped less flat moved by at most 0.11 eV (10% of its mean size), but for one case whose new search missed the lowest heap, by 2.0 eV.", "doubts": ["Bulk Pd is magnetic in r²SCAN+rVV10, which the real metal isn't.", "Some of these results are doubtful; see the notes after them."], "energies_eV": {"heaped less flat, for the whole cluster (positive if flat is lower)": {"r²SCAN+rVV10": -0.04, "PBEsol": 0.02, "rev-vdW-DF2": -0.08, "HSE06+D3(BJ)": 0.28}, "binding per atom, against lone adatoms": {"r²SCAN+rVV10": 0.16, "PBEsol": 0.16, "rev-vdW-DF2": 0.18, "HSE06+D3(BJ)": 0.1}, "binding of the last atom, against a lone adatom": {"r²SCAN+rVV10": 0.3, "PBEsol": 0.25, "rev-vdW-DF2": 0.32}, "energy per atom over the bulk metal": {"r²SCAN+rVV10": 1.42, "PBEsol": 1.33, "rev-vdW-DF2": 1.32}, "binding per atom, against free atoms": {"r²SCAN+rVV10": 3.02, "PBEsol": 3.12, "rev-vdW-DF2": 2.7, "HSE06+D3(BJ)": 2.74}, "binding against two clusters, of 2 and 2 atoms": {"r²SCAN+rVV10": 1.0, "PBEsol": 1.03, "rev-vdW-DF2": 0.99, "HSE06+D3(BJ)": 0.95}}, "agreement_on_the_sign": {"heaped less flat, for the whole cluster (positive if flat is lower)": "the methods disagree", "binding per atom, against lone adatoms": "all 4 methods agree"}, "reacted_over_the_lowest_intact_in_r²SCAN+rVV10_eV": -0.86, "structures_in_r²SCAN+rVV10": {"surface_cell_ang": [[14.16, 0.0], [7.08, 12.26]], "flat": {"shape": "planar", "raised_atoms": 0, "distances_between_neighbours_ang": [2.76, 2.98, 2.98, 3.01], "each_atom's_nearest_in_the_slab_ang": ["Te 2.52, Te 2.53, Te 2.65", "Te 2.56, Te 2.65, Te 2.65", "Te 2.55, Te 2.71", "Te 2.49, Te 2.71, Te 2.73"], "heights_over_the_clean_slab's_highest_atom_but_H_ang": [1.4, 1.5, 1.79, 1.52], "largest_move_of_a_slab_atom_but_H_ang": 0.29, "bader_charge_e": -0.63, "atoms'_Hirshfeld_moments_muB": [0.0, 0.0, 0.0, 0.0], "moment_of_the_cell_muB": 0.0, "highest_filled_and_lowest_empty_level_on_the_mesh_from_the_vacuum_eV": [-4.78, -3.82], "binding_within_the_cluster_lifted_off_and_frozen_eV": 4.49, "binding_of_that_frozen_cluster_to_the_slab_eV": 7.56, "distance_to_its_periodic_image_ang": 9.7, "atoms_from_its_middle_ang": ["Pd 2.51 1.28 -0.15", "Pd -0.90 1.20 -0.05", "Pd 0.68 -1.05 0.24", "Pd -2.29 -1.43 -0.03"], "nearest_slab_atoms_ang": ["Te -0.76 -0.63 -1.83", "Te 2.71 -0.81 -1.55", "Te 0.82 2.59 -1.51", "Te -2.70 2.49 -1.50", "Te 4.49 2.46 -1.46", "Te -4.41 -0.61 -1.50", "Te -2.61 -3.71 -1.50", "Mo 2.65 1.39 -3.26", "Te 0.92 -3.70 -1.54", "Mo -0.89 1.54 -3.38", "Mo -2.70 -1.69 -3.37"]}, "heaped": {"shape": "three-dimensional", "raised_atoms": 1, "distances_between_neighbours_ang": [2.62, 2.62, 2.62, 3.33, 3.33, 3.33], "each_atom's_nearest_in_the_slab_ang": ["Te 2.50, Te 2.62, Te 2.62", "Te 2.50, Te 2.61, Te 2.62", "Te 2.50, Te 2.61, Te 2.62", "Te 3.38"], "heights_over_the_clean_slab's_highest_atom_but_H_ang": [1.41, 1.41, 1.41, 3.18], "largest_move_of_a_slab_atom_but_H_ang": 0.19, "bader_charge_e": -0.66, "atoms'_Hirshfeld_moments_muB": [0.0, 0.0, 0.0, 0.0], "moment_of_the_cell_muB": 0.0, "highest_filled_and_lowest_empty_level_on_the_mesh_from_the_vacuum_eV": [-4.8, -3.82], "binding_within_the_cluster_lifted_off_and_frozen_eV": 6.04, "binding_of_that_frozen_cluster_to_the_slab_eV": 6.06, "distance_to_its_periodic_image_ang": 10.8, "atoms_from_its_middle_ang": ["Pd -1.66 -0.96 -0.44", "Pd 0.00 1.92 -0.44", "Pd 1.66 -0.96 -0.44", "Pd 0.00 0.00 1.33"], "nearest_slab_atoms_ang": ["Te 0.00 0.00 -2.05", "Te 1.87 3.15 -1.80", "Te 3.66 0.05 -1.80", "Te -3.66 0.05 -1.80", "Te -1.79 -3.20 -1.80", "Te -1.87 3.15 -1.80", "Te 1.79 -3.20 -1.80", "Mo 0.00 2.19 -3.60", "Mo 1.89 -1.09 -3.60", "Mo -1.89 -1.09 -3.60"]}, "reacted": {"shape": "three-dimensional", "distances_between_neighbours_ang": [2.66, 2.66, 2.79, 2.8, 3.18], "each_atom's_nearest_in_the_slab_ang": ["Mo 2.56, Mo 2.69, Mo 2.69", "Te 2.58, Te 2.61, Te 2.61", "Te 2.58, Te 2.61, Te 2.61", "Te 2.64, Te 2.67, Te 2.67"], "heights_over_the_clean_slab's_highest_atom_but_H_ang": [-0.26, 1.37, 1.37, 1.87], "slab_bonds_parted": {"Mo–Te": 3}, "largest_move_of_a_slab_atom_but_H_ang": 3.55, "bader_charge_e": -0.73, "atoms'_Hirshfeld_moments_muB": [0.1, 0.2, 0.2, 0.3], "moment_of_the_cell_muB": 2.0, "highest_filled_and_lowest_empty_level_on_the_mesh_from_the_vacuum_eV": [-4.89, -4.63], "distance_to_its_periodic_image_ang": 11.0, "atoms_from_its_middle_ang": ["Pd 1.38 -0.80 -1.35", "Pd -0.61 -1.49 0.28", "Pd 0.98 1.27 0.28", "Pd -1.75 1.01 0.78"], "nearest_slab_atoms_ang": ["Mo 2.96 -1.71 -3.14", "Te 0.11 -0.07 2.31", "Te 2.86 2.46 -1.08", "Te -0.70 -3.71 -1.08", "Te -0.77 2.54 -1.17", "Te -2.59 -0.60 -1.17", "Mo -0.68 -1.62 -2.86", "Mo 1.07 1.40 -2.87", "Te 2.78 -3.58 -1.18", "Te 4.49 -0.61 -1.18", "Te 1.05 -0.60 -4.70"]}}, "states_in_HSE06+D3(BJ)": {"flat": {"moment_of_the_cell_muB": 0.0, "highest_filled_and_lowest_empty_level_on_the_mesh_from_the_vacuum_eV": [-5.01, -3.62]}, "heaped": {"moment_of_the_cell_muB": 0.0, "highest_filled_and_lowest_empty_level_on_the_mesh_from_the_vacuum_eV": [-5.09, -3.63]}, "clean slab": {"band_edges_from_the_vacuum_on_a_3x3_mesh_through_Gamma_eV": [-5.21, -3.7]}, "D3's_part_of_heaped_less_flat_which_can_jump_with_coordination_eV": 0.2}, "lone_adatom": {"binding_against_the_free_atom_eV": {"r²SCAN+rVV10": 2.87, "PBEsol": 2.95, "rev-vdW-DF2": 2.52, "HSE06+D3(BJ)": 2.64}, "in_r²SCAN+rVV10": {"each_atom's_nearest_in_the_slab_ang": ["Te 2.54, Te 2.54, Te 2.54"], "heights_over_the_clean_slab's_highest_atom_but_H_ang": [1.3], "largest_move_of_a_slab_atom_but_H_ang": 0.18, "bader_charge_e": -0.18, "atoms'_Hirshfeld_moments_muB": [0.0], "moment_of_the_cell_muB": 0.0, "highest_filled_and_lowest_empty_level_on_the_mesh_from_the_vacuum_eV": [-5.05, -3.69]}}, "free_atom's_unpaired_electrons": {"r²SCAN+rVV10": 0.0, "PBEsol": 0.0, "rev-vdW-DF2": 0.0, "HSE06+D3(BJ)": 0.0}, "bulk_metal_cohesive_energy_eV": {"r²SCAN+rVV10": 4.44, "PBEsol": 4.44, "rev-vdW-DF2": 4.02}, "clean_slab_in_r²SCAN+rVV10": {"band_edges_from_the_vacuum_on_a_3x3_mesh_through_Gamma_eV": [-5.07, -3.9]}, "other_runs": "Those of the lone adatom, the clean slab and the other references are in this pair's record of two atoms, and each smaller cluster's in its own.", "notes_on_the_results": {"doubts": ["With 3 and 4 Pd a reacted structure lies lower in r²SCAN+rVV10, so the intact ones that the energies use are only metastable."]}, "run_times": ["relaxations with a learned potential, and not DFT, 5 runs (52 atoms): 1 to 18 s each on one shared H100.", "search for a cluster's structures on the learned potential PET-MAD-S v1.6.0 (52 atoms): 194 s on 8 vCPUs (AMD EPYC).", "search for a cluster's structures on the learned potential PET-OMat-S v1.0.0 (52 atoms): 158 s on 8 vCPUs (Intel Xeon).", "r²SCAN+rVV10 points of a first look at a cluster, in the DFT code, 8 runs (52 atoms): 12 to 16 s each on one H100.", "r²SCAN+rVV10 points of a first look at a cluster (first steps chosen on PET-MAD-S v1.6.0, corrected to them), in the DFT code, 5 runs (52 atoms): 18 to 20 s each on one H100.", "r²SCAN+rVV10 points of a first look at a cluster (first steps chosen on PET-OMat-S v1.0.0, corrected to them), in the DFT code, 8 runs (52 atoms): 17 to 26 s each on one H100.", "r²SCAN+rVV10 points that relax a cluster (first steps chosen on PET-OMat-S v1.0.0, corrected to them), in the DFT code, 3 runs (52 atoms): 15 to 33 s each on one H100.", "r²SCAN+rVV10 points that relax a cluster (first steps chosen on PET-MAD-S v1.6.0, corrected to them), in the DFT code, 3 runs (52 atoms): 15 to 24 s each on one H100.", "r²SCAN+rVV10 points that relax a cluster, in the DFT code, 2 runs (52 atoms): 8 to 10 s each on one H100.", "r²SCAN+rVV10 points that relax a cluster, with the search for lower states (first steps chosen on PET-OMat-S v1.0.0, corrected to them), in the DFT code, 2 runs (52 atoms): 30 to 42 s each on one H100.", "r²SCAN+rVV10 points that relax a cluster, with the search for lower states (first steps chosen on PET-MAD-S v1.6.0, corrected to them), in the DFT code, 2 runs (52 atoms): 37 to 38 s each on one H100.", "r²SCAN+rVV10 points that relax a cluster, with the search for lower states, in the DFT code (52 atoms): 26 s on one H100.", "PBEsol points that relax a cluster, with the search for lower states (first steps chosen on PET-MAD-S v1.6.0, corrected to them), in the DFT code, 2 runs (52 atoms): 40 to 41 s each on one H100.", "rev-vdW-DF2 points that relax a cluster, with the search for lower states (first steps chosen on PET-MAD-S v1.6.0, corrected to them), in the DFT code, 2 runs (52 atoms): 29 to 30 s each on one H100.", "HSE06+D3(BJ) single point of a cluster on its slab, with the search for lower states, in the DFT code, 2 runs (52 atoms): 61 to 65 s each on one H100.", "r²SCAN+rVV10 single points of a cluster lifted off its slab, with the search for lower states, in the DFT code, 2 runs (4 atoms): 11 to 14 s each on one H100."]}